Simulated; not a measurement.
{"material": "Fm-3m CoO(100) on Pbcn Rh₂S₃(100)", "family": "junctions of semiconductors and insulators", "design": {"substrate": "Rh2S3", "film": "CoO", "fit": 1}, "method": "One abrupt interface between two stoichiometric slabs in vacuum, at 0 K, with the film strained to the substrate. Indices are on the axes of each space group's standard setting. Each crystal was relaxed beforehand in r²SCAN+rVV10 in VASP. The learned potential PET-MAD ranked its faces and endings, and with D3 chose the arrangement, and but for magnetic metals and some other magnets set the film's thinning and inner displacements and each slab's far face, which DFT holds as they are. r²SCAN+rVV10 in our DFT code (PAW, 480 eV, dipole correction) relaxed up to 6 Å on each side of the interface, and the same atoms of each slab alone, for up to three pairs of endings. The values are those of the pair with the highest work of separation less the cost of its two cuts, which is the potential's less what the bare slabs gain in DFT. Band edges are those of the unstrained bulk crystals in HSE06, plus any spin–orbit shift from r²SCAN in VASP, lined up by the atoms' potentials in each slab's middle, and followed to the interface along any field there.", "check_against_measurements": {"summary": "The valence offsets were compared with published measurements on 103 pairs, whatever face was measured, and the conduction offsets on 40, many of them derived from measured gaps. They were 0.91 and 0.93 eV off (root mean square). Half of the valence offsets were within 0.38 eV, but 19 missed by over 1 eV, and the worst by 3.9 eV. Sorted afterwards, those with a face that is said to be made neutral by a partly filled plane, or with a warning of a field, did no better than predicting no change, and those with a gap of over 6 eV were about 1.2 eV off. The work and the dipole are unchecked. About a fifth of the library was added after this comparison: most of its magnets, ordered alloys and semimetals, every crystal of over 24 atoms, and those with Pr, Nd or a noble gas.", "properties": {"valence offset": {"bar": "missed, with a mean error in a change of 0.92 eV, against a bar of 0.35 and 1.76 for predicting no change", "least_change_taken_as_resolved": "0.95 eV"}, "conduction offset": {"bar": "missed, with a mean error in a change of 0.70 eV, against a bar of 0.35 and 1.42 for predicting no change", "least_change_taken_as_resolved": "0.95 eV"}}}, "known_limit": "Our DFT code often warns that a k-mesh, which is shifted off Γ, lacks the crystal's symmetry. For 107 bulk crystals with that warning, the HSE06 gaps were within 0.1 eV of VASP's. Its effect on the slabs is untested.", "warnings": ["HSE06 can miss a magnet's gap by over 1 eV. It makes those of iron(III)'s and chromium(III)'s oxides too wide, and those of manganese(II)'s compounds too narrow.", "Nothing tests how far the two crystals would react in time, or whether this interface could be grown. Other faces, endings or oxygen contents can give very different values."], "caution": "Some of these results are doubtful; see the notes after them.", "substrate": {"formula": "Rh2S3", "space_group": "Pbcn", "lattice_lengths_A": [8.486, 5.989, 6.145], "face": "(100)", "cells_in_the_ending": 1, "outer_planes_before_relaxing": "S₂, Rh₂ at 0.4 Å, S₂ at 1.3 Å, Rh₂ at 2.2 Å", "on_the_relaxed_bare_face": "each element's outermost atom lies at a depth of 0.0 Å for S and 0.5 Å for Rh", "hse06_gap_eV": 1.14, "r2scan_rvv10_gap_without_spin_orbit_coupling_eV": 0.46, "spin_orbit_coupling_included": true, "bare_ionisation_energy_eV": 5.7, "bare_electron_affinity_eV": 4.55}, "film": {"formula": "CoO", "space_group": "Fm-3m", "lattice_lengths_A": [4.215, 4.215, 4.215], "face": "(100)", "cells_in_the_ending": 1, "outer_planes_before_relaxing": "Co₂O₂, Co₂O₂ at 2.1 Å", "on_the_relaxed_bare_face": "each element's outermost atom lies at a depth of 0.0 Å for O and 0.0 Å for Co", "space_group_note": "The group is that without the spins. The cell was relaxed in a magnetic order of lower symmetry.", "note": "The lattice lengths are the unstrained crystal's, and the bare levels the strained film's.", "hse06_gap_eV": 3.61, "r2scan_rvv10_gap_without_spin_orbit_coupling_eV": 0.82, "spin_orbit_coupling_included": false, "bare_ionisation_energy_eV": 5.26, "bare_electron_affinity_eV": 1.65}, "fit": "2 cells of CoO(100) on 1 of Rh₂S₃(100), with [01-1] along [010], in 36.8 Å² and 148 atoms; the film is strained by +3.0% and +0.5% in the plane and −0.8% along its normal", "values": {"valence_offset_eV": -0.67, "conduction_offset_eV": 1.8, "work_of_separation_J_per_m2": 0.99, "shortest_distance_across_A": 2.37, "interface_dipole_eV": -1.1, "alignment": "straddling (type I), with the lower conduction edge in Rh₂S₃ and the higher valence edge in Rh₂S₃"}, "standard_errors": {}, "definitions": {"valence_offset_eV": "The film's valence edge less the substrate's.", "conduction_offset_eV": "The film's conduction edge less the substrate's.", "work_of_separation_J_per_m2": "The energy to part the interface into two relaxed slabs, with the film still strained.", "shortest_distance_across_A": "The shortest distance between an atom of the substrate and one of the film.", "interface_dipole_eV": "How far joining raises the film's levels against the substrate's, from where a common vacuum level puts them."}, "search": ["the learned potential PET-MAD, with D3's dispersion, relaxed 32 placings, and has a work of separation of 0.83 J/m² for this one", "Rh₂S₃ ends, before relaxing and in one cell of its face, in S₂, Rh₂ at 0.4 Å, S₂ at 1.3 Å, Rh₂ at 2.2 Å", "CoO ends, before relaxing and in one cell of its face, in Co₂O₂, Co₂O₂ at 2.1 Å", "the potential has no spin, and was given Mg in place of Co"], "other_endings": [], "bonding": "shortest distance across 2.37 Å (Co–S, the film's atom first); contacts within 1.17 times their covalent radii and 0.7 Å of both atoms' shortest: Co–S 5.4 per nm² at 2.37–2.45 Å", "magnetism": ["bulk CoO is antiferromagnetic, with 2.6 µB on Co, which came lowest from 3 collinear starts in VASP's r²SCAN before it was relaxed; longer and non-collinear orders weren't tried, and the real crystal's may differ", "in our DFT code's spheres, which differ from VASP's, its magnetic atoms nearest the interface have 2.5 µB on Co, against 2.5 µB on Co at the bare face; inside the slab they have 2.5 µB on Co", "CoO's cells are counted as magnetic ones, and its slab's moments needn't cancel", "with spins started as in the bulk, the joined cell has 0.0 µB, and its parts 0.0"], "moments_of_the_structures_atoms_bohr_magnetons": [-0.0, -0.0, -0.0, -0.0, -0.0, -0.0, -0.0, -0.0, -0.0, -0.0, -0.0, -0.0, -0.0, -0.0, -0.0, 0.0, -0.0, -0.0, 0.0, -0.0, 0.0, 0.0, -0.0, -0.0, -0.0, -0.0, -0.0, -0.0, -0.0, -0.0, 0.0, 0.0, -0.0, -0.0, -0.0, 0.0, -0.0, -0.0, 0.0, 0.0, 0.0, -0.0, -0.0, -0.0, 0.0, 0.0, -0.0, 0.0, 0.01, 0.01, -0.01, 0.0, 0.03, 0.01, -0.0, -0.0, -0.0, 0.0, 0.0, 0.01, 2.48, 0.05, -2.49, -0.05, 2.5, -0.02, -2.5, 0.02, 2.48, 0.0, -2.48, -0.0, 2.49, -0.0, -2.49, 0.0, 2.5, 0.0, -2.5, -0.0, 2.5, -0.0, -2.5, 0.0, 2.5, -0.0, -2.5, 0.0, 2.5, 0.0, -2.49, -0.0, 2.48, -0.0, -2.5, 0.0, 2.47, 0.0, -2.5, -0.0, 2.47, -0.03, -2.48, 0.05, 2.48, 0.05, -2.49, -0.05, 2.5, -0.02, -2.5, 0.02, 2.48, 0.0, -2.48, -0.0, 2.49, -0.0, -2.49, 0.0, 2.5, 0.0, -2.5, -0.0, 2.5, -0.0, -2.5, 0.0, 2.5, -0.0, -2.5, 0.0, 2.49, 0.0, -2.5, -0.0, 2.48, -0.01, -2.5, 0.0, 2.49, -0.0, -2.47, -0.0, 2.47, -0.05, -2.5, 0.03], "structure": {"cell_A": [[5.989, 0.0, 0.0], [0.0, 6.145, 0.0], [0.0, 0.0, 60.48]], "symbols": "S S Rh Rh S S Rh Rh S S S S Rh Rh S S Rh Rh S S S S Rh Rh S S Rh Rh S S S S Rh Rh S S Rh Rh S S S S Rh Rh S S Rh Rh S S S S Rh Rh S S Rh Rh S S Co O Co O Co O Co O Co O Co O Co O Co O Co O Co O Co O Co O Co O Co O Co O Co O Co O Co O Co O Co O Co O Co O Co O Co O Co O Co O Co O Co O Co O Co O Co O Co O Co O Co O Co O Co O Co O Co O Co O Co O Co O Co O Co O Co O", "substrate_atoms": 60, "positions_from_the_learned_potential_A": [[3.63, 0.63, 6.72], [2.35, 3.71, 6.72], [4.38, 2.78, 7.24], [1.6, 5.85, 7.24], [0.33, 1.49, 7.96], [5.65, 4.56, 7.96], [1.5, 3.26, 8.93], [4.49, 0.19, 8.93], [2.37, 5.47, 9.35], [3.62, 2.39, 9.35], [0.65, 2.42, 10.96], [5.33, 5.49, 10.96], [1.48, 0.2, 11.34], [4.51, 3.27, 11.34], [2.71, 4.61, 12.25], [3.28, 1.54, 12.25], [4.5, 5.94, 13.15], [1.49, 2.87, 13.15], [5.34, 3.73, 13.53], [0.65, 0.65, 13.53], [3.65, 0.65, 15.2], [2.34, 3.73, 15.2], [4.48, 2.87, 15.58], [1.51, 5.94, 15.58], [0.29, 1.54, 16.49], [5.7, 4.61, 16.49], [1.51, 3.27, 17.4], [4.48, 0.2, 17.4], [2.34, 5.49, 17.78], [3.65, 2.42, 17.78], [0.65, 2.42, 19.45], [5.34, 5.49, 19.45], [1.49, 0.2, 19.83], [4.5, 3.27, 19.83], [2.71, 4.61, 20.73], [3.28, 1.54, 20.73], [4.5, 5.94, 21.64], [1.49, 2.87, 21.64], [5.34, 3.73, 22.02], [0.65, 0.65, 22.02], [3.65, 0.65, 23.69], [2.34, 3.73, 23.69], [4.48, 2.87, 24.07], [1.51, 5.94, 24.07], [0.29, 1.54, 24.98], [5.7, 4.61, 24.98], [1.52, 3.27, 25.89], [4.48, 0.2, 25.88], [2.34, 5.49, 26.26], [3.65, 2.41, 26.26], [0.66, 2.39, 27.89], [5.34, 5.46, 27.89], [1.5, 0.16, 28.28], [4.5, 3.24, 28.28], [2.68, 4.54, 29.26], [3.32, 1.47, 29.26], [4.58, 5.84, 30.03], [1.43, 2.76, 30.03], [5.36, 3.69, 30.44], [0.64, 0.61, 30.43], [3.07, 4.06, 53.74], [4.56, 2.53, 53.76], [0.07, 4.06, 53.73], [1.57, 2.53, 53.76], [4.56, 2.53, 51.67], [0.07, 4.06, 51.66], [1.57, 2.53, 51.67], [3.07, 4.06, 51.66], [0.07, 4.06, 49.6], [1.57, 2.53, 49.59], [3.07, 4.06, 49.61], [4.57, 2.53, 49.59], [1.57, 2.53, 47.53], [3.07, 4.06, 47.53], [4.57, 2.53, 47.53], [0.07, 4.06, 47.53], [3.07, 4.06, 45.44], [4.57, 2.53, 45.44], [0.08, 4.06, 45.44], [1.58, 2.53, 45.44], [4.57, 2.53, 43.35], [0.08, 4.06, 43.35], [1.58, 2.53, 43.35], [3.08, 4.06, 43.35], [0.09, 4.06, 41.26], [1.58, 2.53, 41.26], [3.08, 4.06, 41.26], [4.58, 2.53, 41.26], [1.59, 2.53, 39.17], [3.08, 4.06, 39.17], [4.58, 2.53, 39.17], [0.09, 4.06, 39.17], [3.08, 4.06, 37.09], [4.58, 2.52, 37.13], [0.09, 4.06, 37.08], [1.58, 2.53, 37.12], [4.58, 2.52, 35.03], [0.08, 4.06, 35.05], [1.59, 2.53, 35.01], [3.09, 4.06, 35.06], [0.08, 0.99, 32.93], [1.61, 2.55, 32.91], [3.07, 0.99, 32.95], [4.56, 2.5, 33.04], [3.07, 0.99, 53.74], [4.56, 5.6, 53.76], [0.07, 0.99, 53.73], [1.57, 5.6, 53.76], [4.56, 5.6, 51.67], [0.07, 0.99, 51.66], [1.57, 5.6, 51.67], [3.07, 0.99, 51.66], [0.07, 0.99, 49.6], [1.57, 5.6, 49.59], [3.07, 0.99, 49.61], [4.57, 5.6, 49.59], [1.57, 5.6, 47.53], [3.07, 0.99, 47.53], [4.57, 5.6, 47.53], [0.07, 0.99, 47.53], [3.07, 0.99, 45.44], [4.57, 5.6, 45.44], [0.08, 0.99, 45.44], [1.58, 5.6, 45.44], [4.57, 5.6, 43.35], [0.08, 0.99, 43.35], [1.58, 5.6, 43.35], [3.08, 0.99, 43.35], [0.09, 0.99, 41.26], [1.58, 5.6, 41.26], [3.08, 0.99, 41.26], [4.58, 5.6, 41.26], [1.59, 5.6, 39.17], [3.08, 0.99, 39.17], [4.58, 5.6, 39.17], [0.09, 0.99, 39.17], [3.08, 0.99, 37.09], [4.58, 5.6, 37.12], [0.09, 0.99, 37.08], [1.59, 5.6, 37.13], [4.57, 5.6, 35.01], [0.09, 0.99, 35.05], [1.58, 5.6, 35.03], [3.07, 0.99, 35.06], [0.09, 4.07, 32.92], [1.6, 5.57, 33.03], [3.09, 4.06, 32.95], [4.54, 5.62, 32.93]], "relaxed_positions_A": [[3.63, 0.63, 6.72], [2.35, 3.71, 6.72], [4.38, 2.78, 7.24], [1.6, 5.85, 7.24], [0.33, 1.49, 7.96], [5.65, 4.56, 7.96], [1.5, 3.26, 8.93], [4.49, 0.19, 8.93], [2.37, 5.47, 9.35], [3.62, 2.39, 9.35], [0.65, 2.42, 10.96], [5.33, 5.49, 10.96], [1.48, 0.2, 11.34], [4.51, 3.27, 11.34], [2.71, 4.61, 12.25], [3.28, 1.54, 12.25], [4.5, 5.94, 13.15], [1.49, 2.87, 13.15], [5.34, 3.73, 13.53], [0.65, 0.65, 13.53], [3.65, 0.65, 15.2], [2.34, 3.73, 15.2], [4.48, 2.87, 15.58], [1.51, 5.94, 15.58], [0.29, 1.54, 16.49], [5.7, 4.61, 16.49], [1.51, 3.27, 17.4], [4.48, 0.2, 17.4], [2.34, 5.49, 17.78], [3.65, 2.42, 17.78], [0.65, 2.42, 19.45], [5.34, 5.49, 19.45], [1.49, 0.2, 19.83], [4.5, 3.27, 19.83], [2.71, 4.61, 20.73], [3.28, 1.54, 20.73], [4.5, 5.94, 21.64], [1.49, 2.87, 21.64], [5.34, 3.73, 22.02], [0.65, 0.65, 22.02], [3.65, 0.65, 23.69], [2.34, 3.73, 23.69], [4.48, 2.87, 24.07], [1.51, 5.94, 24.07], [0.29, 1.54, 24.98], [5.7, 4.61, 24.98], [1.52, 3.28, 25.89], [4.47, 0.21, 25.89], [2.34, 5.5, 26.29], [3.64, 2.42, 26.28], [0.65, 2.43, 27.92], [5.33, 5.5, 27.92], [1.5, 0.21, 28.32], [4.49, 3.28, 28.31], [2.68, 4.59, 29.3], [3.3, 1.52, 29.3], [4.56, 5.88, 30.06], [1.42, 2.8, 30.06], [5.37, 3.77, 30.52], [0.59, 0.7, 30.52], [3.07, 4.04, 53.67], [4.57, 2.5, 53.69], [0.07, 4.04, 53.67], [1.57, 2.5, 53.69], [4.57, 2.5, 51.61], [0.07, 4.04, 51.59], [1.57, 2.5, 51.61], [3.07, 4.04, 51.59], [0.08, 4.04, 49.54], [1.57, 2.5, 49.53], [3.07, 4.04, 49.54], [4.57, 2.5, 49.53], [1.57, 2.5, 47.47], [3.07, 4.04, 47.47], [4.57, 2.5, 47.47], [0.08, 4.04, 47.47], [3.07, 4.04, 45.38], [4.57, 2.5, 45.38], [0.08, 4.04, 45.38], [1.58, 2.5, 45.38], [4.58, 2.5, 43.29], [0.08, 4.04, 43.29], [1.58, 2.5, 43.29], [3.08, 4.04, 43.29], [0.09, 4.04, 41.19], [1.58, 2.5, 41.19], [3.08, 4.04, 41.19], [4.58, 2.5, 41.19], [1.59, 2.5, 39.1], [3.09, 4.04, 39.1], [4.58, 2.5, 39.1], [0.09, 4.04, 39.1], [3.08, 4.03, 37.03], [4.59, 2.5, 37.04], [0.09, 4.04, 37.02], [1.58, 2.5, 37.03], [4.57, 2.48, 34.98], [0.07, 4.03, 34.94], [1.58, 2.5, 34.93], [3.08, 4.02, 34.99], [0.11, 0.89, 32.83], [1.64, 2.52, 32.83], [3.09, 0.96, 32.88], [4.58, 2.42, 33.0], [3.07, 0.97, 53.67], [4.57, 5.57, 53.69], [0.07, 0.97, 53.67], [1.57, 5.57, 53.69], [4.57, 5.58, 51.61], [0.07, 0.97, 51.59], [1.57, 5.58, 51.61], [3.07, 0.97, 51.59], [0.08, 0.97, 49.54], [1.57, 5.57, 49.53], [3.07, 0.97, 49.54], [4.57, 5.57, 49.53], [1.57, 5.58, 47.47], [3.07, 0.97, 47.47], [4.57, 5.58, 47.47], [0.08, 0.97, 47.47], [3.07, 0.97, 45.38], [4.57, 5.58, 45.38], [0.08, 0.97, 45.38], [1.58, 5.58, 45.38], [4.58, 5.58, 43.29], [0.08, 0.97, 43.29], [1.58, 5.58, 43.29], [3.08, 0.97, 43.29], [0.09, 0.97, 41.19], [1.58, 5.58, 41.19], [3.08, 0.97, 41.19], [4.58, 5.58, 41.19], [1.59, 5.58, 39.1], [3.09, 0.97, 39.1], [4.58, 5.58, 39.1], [0.09, 0.97, 39.1], [3.08, 0.97, 37.03], [4.58, 5.57, 37.03], [0.09, 0.96, 37.02], [1.58, 5.57, 37.04], [4.57, 5.58, 34.94], [0.1, 0.96, 34.95], [1.58, 5.55, 34.98], [3.06, 0.95, 34.99], [0.11, 4.0, 32.84], [1.63, 5.5, 32.99], [3.14, 4.01, 32.87], [4.53, 5.59, 32.86]], "largest_force_eV_per_A": 0.072}, "notes_on_the_results": {"warnings": ["CoO's d shells can be filled in several ways of nearly equal energy, and no lower one was sought, in the bulk or in a slab. Its gap and the work are less sure for that."]}, "run_times": ["structure search with the learned potential PET-MAD and D3 (148 atoms): 396 s on 16 vCPUs (AMD EPYC).", "r²SCAN+rVV10 potentials and edges of a bulk crystal in our DFT code, 2 runs (4 to 20 atoms): 7 to 25 s each on 16 vCPUs (AMD EPYC).", "HSE06 band edges of a bulk crystal in our DFT code (20 atoms): 10 s on 60 vCPUs (AMD EPYC).", "HSE06 band edges of a bulk crystal in our DFT code (4 atoms): 16 s on 16 vCPUs (Intel Xeon).", "r²SCAN+rVV10 relaxation of a slab in our DFT code (148 atoms): 2,025 s on 60 vCPUs (Intel Xeon).", "r²SCAN+rVV10 single point of a slab in our DFT code (148 atoms): 427 s on 60 vCPUs (Intel Xeon).", "r²SCAN+rVV10 relaxation of a slab in our DFT code, 2 runs (60 to 88 atoms): 103 to 488 s each on 16 vCPUs (Intel Xeon).", "r²SCAN+rVV10 single point of a slab in our DFT code, 2 runs (60 to 88 atoms): 44 to 283 s each on 16 vCPUs (Intel Xeon)."]}